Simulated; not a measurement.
{"reaction": "Ti(CH3)Cl3 + Cl → Ti(CH2)Cl3 + HCl", "what": "Abstraction in the gas: Cl takes H from C.", "about": "One reaction of two uncharged molecules in the gas. The first is a precursor for atomic layer or chemical vapour deposition, a fragment of one or the product of its earlier exchanges, and the other a co-reactant, etchant, by-product or radical that it may meet. Such reactions run where doses overlap, and are only analogues of those on a surface. The reaction was listed by rule, so the same pair may react faster in another way, and its molecules may never have been made. Each is taken as a monomer, though some, such as BH3 and many of Al's, dimerise. Formulas show which atoms are joined, and no multiple bonds.", "method": {"program": "PySCF 2.15.1, in Gaussian basis sets with density fitting. Elements beyond Kr have scalar-relativistic core potentials, and lighter ones no relativity.", "search": "The learned potential OrbMol-v2 searched each molecule's shapes, conformers and spins. It sought the path from random guesses with the bonds half made, and by drawing the free molecules together, and followed each saddle down on both sides. Isomers of one complex are taken to interconvert freely.", "structures": "The lowest few forms of each molecule and the lowest path's saddles were relaxed in ωB97X-D3(BJ), in def2-TZVP with def2-SVP on C and H. So were that path's intermediates, and the reactants' complex and the deepest one where the potential binds them by over 34 kJ/mol, in one whole spin. That functional also gave the harmonic vibrations (by finite differences), the dipoles, the Mayer bond orders and the Hirshfeld charges, whose free atoms are spherical, spin-restricted Hartree–Fock ones.", "energies": "Single points on those structures in def2-TZVPD, with no counterpoise correction. ωB97M-V is the main method, and each molecule has the spin that is lowest in it. Open shells are unrestricted, and so is a singlet saddle, pair's complex or molecule with a partly filled d shell, where ωB97X-D3(BJ) finds that lower. Those states were tested for stability only in that functional, from which the others start. The d⁰ molecules of Cr, Ru and Os were tested too, unless a doubt says otherwise, but are taken as open shells only where all four functionals prefer that by 8 kJ/mol or more, since exact exchange favours it. Other singlet molecules are restricted and untested. r²SCAN has no exact exchange, and usually puts barriers too low. Spin–orbit coupling is left out, but for the levels of free O, OH and halogen atoms, which are from separate first-order PBE0 runs in our DFT code.", "CCSD(T)": "On restricted Hartree–Fock orbitals with a frozen core, in def2-TZVPP, plus MP2's change on going to def2-QZVPP. It isn't extrapolated to a complete basis. Transition metals' outer s and p shells, and the d shells of Ga to Br and In to I, are correlated in these valence bases with no counterpoise correction, which overbinds their saddles and complexes (by up to 26 kJ/mol, or 39%, in a few tests in MP2).", "thermal_terms": "Ideal gases at 1 bar, of rigid rotors with unscaled harmonic vibrations, each in one conformer. The entropy of modes under about 100 cm⁻¹ is damped by Grimme's formula. All the methods share these terms.", "rates": "Transition-state theory from the free reactants over each saddle, with Eckart's tunnelling. That is in series with their meeting, as hard spheres 5 Å across, and with the products' parting, by detailed balance with such a meeting (or for a single product, with its falling apart at kT/h). They're forward rates, in the limit of high pressure, with any complex in a steady state. An error of 10 kJ/mol changes one eightfold at 300 °C. The shared entropies' error can be tenfold too, and isn't in the spread."}, "known_errors": ["Against measurements on small molecules, ωB97M-V missed three of our five marks. Its reaction enthalpies are off by 7 kJ/mol on average (8%) in 27 cases with no transition metal, which passed, and by 20 (24%) in 14 with one, which missed. Its 16 rates of abstraction are off threefold on average, which passed. Its 12 other rates are off twentyfold, and their changes between like cases by 106%, which missed. The worst are its only two of transition metals: Ti(NMe2)4 with NH3 is ten million times too slow, for no known reason, and Fe(CO)4 with H2, which changes spin, 20,000 times too fast. Its 20 activation energies are off by 7 kJ/mol (42%), which missed. In that order CCSD(T), which lacks that Ti case, is off by 6%, 16%, elevenfold, eightfold and 21%. Four more cases have no calculated rate. Nearly all the rates are of silanes and germanes, and none is of Mo, W, Ru, Rh or Ir, nor of an exchange between centres, a silylation, an addition to an oxo or a transfer of O.", "In 47 random cases with a rate, most of them small, a separate search from other random starts gave one over ten times higher in 1 (2%), by 300,000 times, and over ten times lower in 2.", "DFT refines only the potential's lowest saddle for a stage, unless that fails. "], "molecules": {"Ti(CH3)Cl3": {"spin": "singlet", "reacting_bonds": ["C–H 1.10 Å, order 0.91"], "dipole_D": 1.74, "symmetry_number": 3}, "Cl": {"spin": "doublet", "dipole_D": 0.0, "symmetry_number": 1}, "Ti(CH2)Cl3": {"spin": "doublet", "dipole_D": 2.14, "symmetry_number": 1}, "HCl": {"spin": "singlet", "reacting_bonds": ["Cl–H 1.28 Å, order 0.99"], "charges_e": ["Cl -0.13"], "dipole_D": 1.26, "symmetry_number": 1}}, "reaction_enthalpy_at_298_K_kJ_mol": {"ωB97M-V": -15.8, "PW6B95-D3(BJ)": -16.8, "PBE0-D3(BJ)": -19.9, "r²SCAN-D4": -30.1, "CCSD(T)": -12.4, "range": "17.7 kJ/mol, 93% of their mean size", "signs": "agree"}, "of_which_zero_point_kJ_mol": -16.4, "reaction_entropy_at_298_K_J_mol_K": 48.4, "ωB97M-V_reaction_free_energy_at_1_bar_kJ_mol": {"100 °C": -33.6, "200 °C": -38.0, "300 °C": -42.5, "400 °C": -46.8}, "paths": [{"whole_spin": "doublet", "tries": 264, "path": "The lowest found. A lower one may exist.", "stages": [{"saddle_between": "the reactants' complex and the products' complex, by descents in DFT", "imaginary_mode_cm-1": "1278i", "enthalpy_over_the_free_reactants_at_298_K_kJ_mol": {"ωB97M-V": 0.5, "PW6B95-D3(BJ)": -12.5, "PBE0-D3(BJ)": -22.3, "r²SCAN-D4": -37.4, "CCSD(T)": 1.8, "range": "39.2 kJ/mol, 263% of their mean size", "signs": "too near zero to tell"}, "of_which_zero_point_kJ_mol": -17.9, "entropy_at_298_K_J_mol_K": -109.2, "parting": ["C–H 1.36 Å, order 0.40"], "forming": ["Cl–H 1.48 Å, order 0.58"], "other_bonds_between_the_two": ["C–Cl 2.83 Å, order 0.13"], "charge_on_the_first_reactants_atoms_e": 0.15, "spin_on_them": 0.61, "structure_Å": "Ti 0.00 0.00 0.00; C -0.31 -0.39 -1.97; H -1.35 0.49 -2.07; H -0.77 -1.35 -2.25; H 0.42 -0.01 -2.70; Cl 0.52 2.09 0.13; Cl -1.82 -0.57 1.02; Cl 1.66 -1.30 0.49; Cl -2.48 1.38 -2.40"}], "lowest_complexes_found": [{"what": "the reactants' complex", "enthalpy_over_the_free_reactants_at_298_K_kJ_mol": {"ωB97M-V": -37.5, "PW6B95-D3(BJ)": -52.8, "PBE0-D3(BJ)": -51.6, "r²SCAN-D4": -59.7, "range": "22.2 kJ/mol, 44% of their mean size", "signs": "agree"}, "entropy_at_298_K_J_mol_K": -106.0, "parting": ["C–H 1.10 Å, order 0.90"], "forming": ["Cl–H 3.57 Å, order 0.00"], "other_bonds_between_the_two": ["Ti–Cl 2.37 Å, order 0.64", "Cl–Cl 2.52 Å, order 0.47"], "charge_on_the_first_reactants_atoms_e": 0.02, "spin_on_them": 0.51}]}], "rates": {"°C": [100, 200, 300, 400], "log10_rate_constant_cm3_per_molecule_and_s": {"ωB97M-V": [-12.2, -12.1, -12.0, -11.9], "PW6B95-D3(BJ)": [-10.5, -10.7, -10.9, -11.0], "PBE0-D3(BJ)": [-9.6, -9.8, -10.1, -10.3], "r²SCAN-D4": [-9.4, -9.4, -9.4, -9.5], "CCSD(T)": [-12.3, -12.2, -12.1, -12.0], "range": [2.9, 2.8, 2.7, 2.5]}, "ωB97M-V_log10_chance_per_collision": [-2.8, -2.8, -2.7, -2.7], "ωB97M-V_limited_at_300_°C_by": "a saddle", "ωB97M-V_tunnelling_factor_at_the_highest_saddle": [1.3, 1.2, 1.1, 1.1]}, "run_times": ["search over shapes, conformers and spins, with the learned potential OrbMol-v2, 3 runs (2 to 8 atoms): 10 to 20 s each on 4 vCPUs (AMD EPYC, Intel Xeon).", "ωB97X-D3(BJ) relaxations and vibrations, and single points in four functionals, in PySCF (8 atoms): 237 s on 8 vCPUs (AMD EPYC).", "ωB97X-D3(BJ) relaxations and vibrations, and single points in four functionals, in PySCF, 2 runs (1 to 2 atoms): 4 to 8 s each on 4 vCPUs (AMD EPYC).", "ωB97X-D3(BJ) relaxations and vibrations, and single points in four functionals, in PySCF (7 atoms): 847 s on 16 vCPUs (AMD EPYC).", "search for a reaction's path, with the learned potential OrbMol-v2, 2 runs (9 atoms): 144 to 249 s each on 16 vCPUs (AMD EPYC).", "ωB97X-D3(BJ) saddle search and vibrations, and single points in four functionals, in PySCF (9 atoms): 1,894 s on 8 vCPUs (AMD EPYC).", "ωB97X-D3(BJ) relaxation of a complex, its vibrations, and single points in four functionals, in PySCF (9 atoms): 927 s on 8 vCPUs (AMD EPYC).", "CCSD(T) in a triple-zeta basis, and MP2 in that and a quadruple-zeta one, in PySCF, 2 runs (7 to 9 atoms): 1,995 to 8,954 s each on 16 vCPUs (AMD EPYC).", "CCSD(T) in a triple-zeta basis, and MP2 in that and a quadruple-zeta one, in PySCF (8 atoms): 796 s on 8 vCPUs (AMD EPYC).", "CCSD(T) in a triple-zeta basis, and MP2 in that and a quadruple-zeta one, in PySCF, 2 runs (1 to 2 atoms): 4 s each on 4 vCPUs (AMD EPYC)."]}